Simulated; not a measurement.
{"film": "amorphous In–Ga–Zn oxide (In:Ga:Zn = 3:2:1)", "defect": "an oxygen vacancy", "series": "Oxygen vacancies in amorphous In–Ga–Zn oxide (In:Ga:Zn = 3:2:1), from site to site", "method": "Plane-wave PAW DFT in our DFT code, at the one k-point (¼, ¼, ¼) and at the film's own fixed lattice. r²SCAN found the structures, with the middle of a smooth cutoff at 330 eV in the searches and then at 540 eV. HSE06, DD-PBE0 and HISS are single points at those structures, at 510 eV. DD-PBE0 has 1/ε∞ = 0.267 of exact exchange, by the film's calculated ε∞, and HISS is a double range-separated hybrid. An even number of electrons was relaxed without spin, and then tested for a lower magnetic state in r²SCAN, but in the hybrids only at saddles with a narrow gap. \"HSE06, relaxed\" is no single point, but has each structure converged again in HSE06. At each charge DFT relaxed starting structures about the site, and for a full shell that stayed there a learned potential proposed more. The lowest form at the site was taken, which needn't be the lowest in the cell. Where hops were searched, it then settled, step by step, into any lower minimum that it reaches with its electrons kept, either over less than 0.2 eV or, if that minimum is no hop away, by a way no higher than its lowest hop. Values are for the settled form unless they say otherwise. A vacancy lies at that O site of the perfect film which is left over when all O are matched to those by the least movement, so it can move while trapped electrons stay on some of the same metals. An ionised one often settles at another site, and its main level then includes that move. Annealing, which wasn't done, would let an ionised one find lower sites and the glass close up further about it, and so raise its levels. A hop moves an O or H by over 1.5 Å to another site, or changes what an H is bonded to. It keeps any trapped electrons at every minimum and saddle on its way, and in r²SCAN has a barrier back of at least 0.15 eV. Its barrier is r²SCAN's highest saddle over the start, with no zero-point energy or correction for images. Where it has several, those within 0.1 eV of that one were tested too, and some lower ones, as where its prefactor is large. Its rate adds the waiting time over any of them that lengthens the wait by a quarter or more in some method. An untested one may still be the slowest. A rate is along that one way, and counts no time in any minimum but the start. A hop's end may fall further. A single hop may be undone, so these aren't the activation energies of diffusion. Climbing-image nudged elastic bands (NEBs) ran towards the likeliest neighbouring minima. A saddle was sought at each hump, and any that converged was relaxed down both sides, until saddles, or NEBs with no hump, joined the two ends, or a few rounds had run. The lowest hops found are given, with each sort of end in turn. Rates are from harmonic transition-state theory with quantum modes and no thermal expansion, times Skodje and Truhlar's tunnelling factor for a parabolic barrier. A prefactor is one saddle's rate divided by exp(−barrier/kT), so it includes the zero-point energy, which the barrier leaves out. Every method's rate has r²SCAN's prefactor, in which any other mode within 15 cm⁻¹ of zero counts as 15. The modes are the whole cell's, at the lower cutoff. Structures and charges are r²SCAN's. In, Ga and Zn count as bonded to O within 2.65, 2.35 and 2.5 Å, and to H within 2.45, 2.2 and 2.25. A bond to O is broken or made if it passes that by 0.15 Å on both sides. Coordinates are in Å from the O, the vacant site, the H or the middle of two H.", "film's_making": "The film is modelled by 8 cubic, periodic and stoichiometric cells of 174 atoms, with no surface and no hydrogen of their own. A learned potential cooled each from a melt, at 10 K/ps from 1,900 to 700 K, at no pressure. r²SCAN relaxed the cells to zero pressure, though a cube keeps a shear stress of about 1 GPa, and aged them: it put a vacancy (neutral, and +2) or a proton at each O, or a hydride beside each metal atom, relaxed, undid that and relaxed again, and kept any form that was over 0.04 eV lower with no O–O or metal–metal bond. A wider search can still find lower ones. A sputtered or ALD film isn't made so, and its structure may differ.", "known_errors": "At 34 sites r²SCAN's search was repeated with twice the effort and another seed. Of their 50 lowest barriers, 37 stayed within 0.05 eV. The rest moved by a median of 24%, and three several-fold, mostly as the defect began in another form. At the full cutoff and with opposite finite differences, 12 hops' r²SCAN prefactors moved by 0.08 of a decade (root mean square; 20%), but the harmonic approximation itself wasn't tested. Converged again in cells eight times as large, in r²SCAN at the lower cutoff, 61 barriers moved by 0.10 eV (root mean square; 12% of their mean), and most where the defect rearranges the film widely. Nine more had saddles whose filled level lay over r²SCAN's conduction edge or within 0.3 eV of it, and at least four of those ionised. Even with their electrons kept at the defect, the nine fell by 25% on average (17% in HSE06 at those structures), and two by over 75%. At the same structures, 31 r²SCAN barriers differed in VASP by 0.05 eV (root mean square; 6%). Against the RPA at the same structures, 36 barriers of defects with H were on average 12% lower in r²SCAN, and 7 to 8% in HSE06 and DD-PBE0, while HISS's scattered by 12%. For 24 of bare vacancies, the root mean square difference was 5% in HSE06 and DD-PBE0, 10% in r²SCAN and 14% in HISS. ", "lab_check": "We found no measured barrier or rate that is known to be this defect's, so these values are unchecked. Models of films' anneals and transistors' drift that were built on like calculations have missed their tests against measurements.", "cell": {"atoms": "In36 Ga24 Zn12 O102", "side_Å": 13.08, "film's_density_g/cm³": 6.15}, "site": "cell 2, site 113 (In2Ga2), an O that was chosen at random, apart from its cell's others", "charges": [{"charge": "+2", "start": {"vacant_O_site_in_the_perfect_film,_which_isn't_the_chosen_one": {"its_metals_(and_how_many_O_each_has)": "Ga at 1.85 Å (4 O), In at 2.21 Å (5 O), In at 2.28 Å (6 O), In at 2.32 Å (6 O)", "Bader_charge_e": -1.32, "electron's_potential_energy_over_the_mean_at_O_eV": -0.31}}, "search": "25 relaxations at neighbouring places, 77 NEBs and 72 saddles, after pooling with another search in this cell", "hops": [{"hop": "the vacancy moves", "saddles_on_the_way": 2, "at_the_highest": "a rearrangement on the way", "film's_change": {"furthest_move": "O by 1.64 Å", "move_over_0.5_Å": "7 O and 1 Zn", "bonds_broken": "2 Ga–O and 5 Zn–O", "bonds_made": "2 In–O, 3 Ga–O and 4 Zn–O"}, "saddle": {"its_unstable_mode_moves_most": "Zn", "moving_O's_metals": "Ga at 2.04 Å (5 O), In at 2.07 Å (5 O), In at 2.30 Å (6 O), Zn at 2.48 Å (4 O)", "atoms_within_3.5_Å_of_the_moving_O_xyz": "O 0.00 0.00 0.00; Ga -1.60 0.74 1.01; In -0.79 -0.79 -1.75; In 1.24 -0.19 1.92; Zn 2.18 0.87 -0.77; O -2.51 0.77 -0.79; O -0.66 0.34 2.66; O 2.22 1.51 0.98; Zn -1.77 -2.31 1.13; O 2.57 -1.59 0.89; O 0.57 -2.47 -1.96; O -2.25 -2.13 -0.96; O -2.96 -0.69 1.36; O -0.09 -3.26 0.99; O 0.25 3.44 -0.08", "imaginary_wavenumber_cm⁻¹": 66}, "end": {"metals_about_the_emptied_site": "In2GaZn"}, "end_over_the_start_eV": {"r²SCAN": -0.16, "HSE06": -0.07, "DD-PBE0": -0.05, "HISS": 0.03, "HSE06, relaxed": -0.05}, "barrier_eV": {"r²SCAN": 0.38, "HSE06": 0.47, "DD-PBE0": 0.49, "HISS": 0.65, "HSE06, relaxed": 0.46}, "barrier's_range_across_methods": {"eV": 0.27, "percent_of_their_mean": 55}, "zero-point_change_eV": -0.07, "other_saddles_that_slow_it": [{"over_r²SCAN's_highest_eV": {"r²SCAN": -0.04, "HSE06": -0.09, "DD-PBE0": -0.1, "HISS": -0.21}, "imaginary_wavenumber_cm⁻¹": 56, "zero-point_change_eV": -0.02, "prefactor_THz": {"100 °C": 15.0, "250 °C": 14.0, "400 °C": 13.0}}], "rates": {"100 °C": {"prefactor_THz": 130.0, "log10_of_the_rate_per_second": {"r²SCAN": 8.4, "HSE06": 7.6, "DD-PBE0": 7.4, "HISS": 5.3, "HSE06, relaxed": 7.8}, "range_in_decades": 3.2}, "250 °C": {"prefactor_THz": 98.0, "log10_of_the_rate_per_second": {"r²SCAN": 9.7, "HSE06": 9.2, "DD-PBE0": 9.0, "HISS": 7.7, "HSE06, relaxed": 9.3}, "range_in_decades": 2.1}, "400 °C": {"prefactor_THz": 86.0, "log10_of_the_rate_per_second": {"r²SCAN": 10.5, "HSE06": 10.1, "DD-PBE0": 9.9, "HISS": 9.0, "HSE06, relaxed": 10.2}, "range_in_decades": 1.5}}, "notes": ["Its rates count the other saddle given too, while the barrier and the prefactor beside them are those of r²SCAN's highest alone. A height over it is from single points at both saddles, as the search left them, with spin tested only at a narrow gap. Relaxed HSE06 takes HSE06's."]}, {"hop": "the vacancy moves", "saddles_on_the_way": 3, "film's_change": {"furthest_move": "O by 1.94 Å", "move_over_0.5_Å": "10 O and 1 Ga", "bonds_broken": "2 In–O, 2 Ga–O and 2 Zn–O", "bonds_made": "3 In–O, 3 Ga–O and 2 Zn–O"}, "saddle": {"its_unstable_mode_moves_most": "O", "moving_O's_metals": "Ga at 1.84 Å (4 O), In at 2.10 Å (6 O), In at 2.17 Å (5 O)", "atoms_within_3.5_Å_of_the_moving_O_xyz": "O 0.00 0.00 0.00; Ga 0.39 1.53 -0.93; In 1.34 -1.61 -0.15; In -1.80 -0.56 1.07; O -0.63 -2.42 1.04; O 0.72 2.55 0.61; Zn 1.38 1.22 2.00; O -2.73 -0.15 -0.80; O 2.67 0.19 1.05; O 2.09 1.21 -1.61; O -0.89 1.86 -2.20; In -1.72 -0.18 -2.66; O 0.35 -2.93 -1.42; O -1.48 -0.10 3.13", "imaginary_wavenumber_cm⁻¹": 62}, "end": {"metals_about_the_emptied_site": "In2Ga2"}, "end_over_the_start_eV": {"r²SCAN": 0.23, "HSE06": 0.22, "DD-PBE0": 0.22, "HISS": 0.22}, "barrier_eV": {"r²SCAN": 0.47, "HSE06": 0.42, "DD-PBE0": 0.42, "HISS": 0.39, "HSE06, relaxed": 0.4}, "barrier's_range_across_methods": {"eV": 0.08, "percent_of_their_mean": 18}, "zero-point_change_eV": -0.02, "other_saddles_that_slow_it": [{"over_r²SCAN's_highest_eV": {"r²SCAN": -0.01, "HSE06": 0.02, "DD-PBE0": 0.02, "HISS": 0.07}, "imaginary_wavenumber_cm⁻¹": 44, "zero-point_change_eV": -0.02, "prefactor_THz": {"100 °C": 15.0, "250 °C": 14.0, "400 °C": 14.0}}, {"over_r²SCAN's_highest_eV": {"r²SCAN": -0.13, "HSE06": -0.04, "DD-PBE0": -0.03, "HISS": 0.05}, "imaginary_wavenumber_cm⁻¹": 56, "zero-point_change_eV": -0.02, "prefactor_THz": {"100 °C": 15.0, "250 °C": 14.0, "400 °C": 13.0}}], "rates": {"100 °C": {"prefactor_THz": 14.0, "log10_of_the_rate_per_second": {"r²SCAN": 6.6, "HSE06": 7.1, "DD-PBE0": 7.0, "HISS": 6.8, "HSE06, relaxed": 7.2}, "range_in_decades": 0.6}, "250 °C": {"prefactor_THz": 14.0, "log10_of_the_rate_per_second": {"r²SCAN": 8.4, "HSE06": 8.7, "DD-PBE0": 8.6, "HISS": 8.5, "HSE06, relaxed": 8.8}, "range_in_decades": 0.4}, "400 °C": {"prefactor_THz": 14.0, "log10_of_the_rate_per_second": {"r²SCAN": 9.4, "HSE06": 9.6, "DD-PBE0": 9.5, "HISS": 9.4, "HSE06, relaxed": 9.7}, "range_in_decades": 0.3}}, "notes": ["At the end, relaxing in HSE06 led to another structure, with a move of 1.5 Å, so that has no value.", "Its rates count the other saddles given too, while the barrier and the prefactor beside them are those of r²SCAN's highest alone. A height over it is from single points at both saddles, as the search left them, with spin tested only at a narrow gap. Relaxed HSE06 takes HSE06's."]}, {"hop": "the vacancy moves", "saddles_on_the_way": 4, "at_the_highest": "a rearrangement on the way", "film's_change": {"furthest_move": "O by 2.02 Å", "move_over_0.5_Å": "7 O and 1 Ga", "bonds_broken": "3 In–O, 2 Ga–O and 2 Zn–O", "bonds_made": "3 In–O, 3 Ga–O and 1 Zn–O"}, "saddle": {"its_unstable_mode_moves_most": "O", "moving_O's_metals": "Zn at 1.96 Å (4 O), In at 2.07 Å (6 O), In at 2.10 Å (6 O)", "atoms_within_3.5_Å_of_the_moving_O_xyz": "O 0.00 0.00 0.00; Zn 1.05 1.17 1.16; In -2.02 -0.26 0.31; In 1.24 -1.29 -1.10; Ga 0.40 1.57 -1.88; O 0.60 2.59 -0.29; O 0.22 -0.18 -2.68; O 2.68 0.40 0.27; O -1.62 0.09 2.46; O -2.06 -2.16 -1.01; O 1.83 -2.63 0.42; O -2.80 0.27 -1.60; O 1.42 -1.06 2.95", "imaginary_wavenumber_cm⁻¹": 93}, "end": {"metals_about_the_emptied_site": "Ga2Zn"}, "end_over_the_start_eV": {"r²SCAN": -0.4, "HSE06": -0.53, "DD-PBE0": -0.54, "HISS": -0.7, "HSE06, relaxed": -0.54}, "barrier_eV": {"r²SCAN": 0.52, "HSE06": 0.51, "DD-PBE0": 0.51, "HISS": 0.5, "HSE06, relaxed": 0.49}, "barrier's_range_across_methods": {"eV": 0.03, "percent_of_their_mean": 6}, "zero-point_change_eV": -0.02, "other_saddles_that_slow_it": [{"over_r²SCAN's_highest_eV": {"r²SCAN": -0.07, "HSE06": 0.06, "DD-PBE0": 0.09, "HISS": 0.25}, "imaginary_wavenumber_cm⁻¹": 82, "zero-point_change_eV": -0.07, "prefactor_THz": {"100 °C": 170.0, "250 °C": 130.0, "400 °C": 110.0}}], "rates": {"100 °C": {"prefactor_THz": 9.4, "log10_of_the_rate_per_second": {"r²SCAN": 6.0, "HSE06": 5.9, "DD-PBE0": 5.8, "HISS": 4.0, "HSE06, relaxed": 6.2}, "range_in_decades": 2.2}, "250 °C": {"prefactor_THz": 9.1, "log10_of_the_rate_per_second": {"r²SCAN": 8.0, "HSE06": 7.9, "DD-PBE0": 7.9, "HISS": 6.8, "HSE06, relaxed": 8.1}, "range_in_decades": 1.3}, "400 °C": {"prefactor_THz": 9.0, "log10_of_the_rate_per_second": {"r²SCAN": 9.1, "HSE06": 9.0, "DD-PBE0": 9.0, "HISS": 8.3, "HSE06, relaxed": 9.2}, "range_in_decades": 0.9}}, "notes": ["Its rates count the other saddle given too, while the barrier and the prefactor beside them are those of r²SCAN's highest alone. A height over it is from single points at both saddles, as the search left them, with spin tested only at a narrow gap. Relaxed HSE06 takes HSE06's."]}]}, {"charge": "0", "start": {"vacant_O_site_in_the_perfect_film": {"its_metals_(and_how_many_O_each_has)": "Ga at 2.04 Å (5 O), In at 2.09 Å (6 O), Ga at 2.17 Å (6 O), In at 2.20 Å (6 O)", "Bader_charge_e": -1.32, "electron's_potential_energy_over_the_mean_at_O_eV": 0.03}, "trapped_electrons": {"of_the_highest_filled_level": "In with 4 O has 26% (and gains 0.81 e), Ga with 4 O has 8% (and gains 0.22 e)", "closest_of_those_metals": "In–Ga at 2.88 Å, against 3.05 in the perfect film"}}, "search": "14 relaxations at neighbouring places, 12 NEBs and 16 saddles", "ionising": "It can give electrons to the conduction band. In r²SCAN the lowest such way found has its top 0.13 eV over the start. That is only an upper bound, and has no rate, since the band lies well over its true edge at this k-point. That way is lower than any hop that was found at this charge, so in r²SCAN it would probably ionise first.", "hops": [{"hop": "the vacancy moves", "saddles_on_the_way": 1, "film's_change": {"furthest_move": "O by 2.67 Å", "move_over_0.5_Å": "3 O, 1 Ga and 1 In", "bonds_broken": "2 In–O and 2 Ga–O", "bonds_made": "2 In–O and 2 Ga–O"}, "saddle": {"its_unstable_mode_moves_most": "In", "moving_O's_metals": "Ga at 2.01 Å (4 O), In at 2.16 Å (5 O), In at 2.21 Å (6 O), In at 2.29 Å (6 O)", "atoms_within_3.5_Å_of_the_moving_O_xyz": "O 0.00 0.00 0.00; Ga -0.87 -1.40 1.15; In 0.24 -1.06 -1.86; In 1.56 0.46 1.50; In -1.36 1.55 -0.99; O -0.39 -0.45 2.65; O -1.68 -0.17 -2.36; O -2.47 -1.52 0.37; O 0.28 2.11 2.04; O 1.69 0.40 -2.45; O -2.47 1.56 0.84; O 3.04 0.43 -0.04; Ga 2.62 1.73 -1.42; O -1.16 -2.83 -1.68; O -0.45 -3.25 1.23", "imaginary_wavenumber_cm⁻¹": 89}, "end": {"trapped_electrons": {"of_the_highest_filled_level": "In with 4 O has 16% (and gains 0.53 e), In with 4 O has 16% (and gains 0.53 e)", "closest_of_those_metals": "In–In at 2.86 Å, against 3.63 in the perfect film"}, "metals_about_the_emptied_site": "In3Ga"}, "end_over_the_start_eV": {"r²SCAN": 0.2, "HSE06": 0.13, "DD-PBE0": 0.11, "HISS": 0.04, "HSE06, relaxed": 0.12}, "barrier_eV": {"r²SCAN": 0.91, "HSE06": 1.08, "DD-PBE0": 1.17, "HISS": 1.4, "HSE06, relaxed": 1.08}, "barrier's_range_across_methods": {"eV": 0.49, "percent_of_their_mean": 43}, "zero-point_change_eV": -0.05, "rates": {"100 °C": {"prefactor_THz": 140.0, "log10_of_the_rate_per_second": {"DD-PBE0": -1.7}}, "250 °C": {"prefactor_THz": 120.0, "log10_of_the_rate_per_second": {"DD-PBE0": 2.8}}, "400 °C": {"prefactor_THz": 120.0, "log10_of_the_rate_per_second": {"DD-PBE0": 5.3}}}, "notes": ["At the saddle, in r²SCAN, HSE06, HISS and relaxed HSE06, the highest filled level lies over the conduction edge or within 0.3 eV of it, so in a larger cell the band may take its electrons.", "At the saddle, the program warns of gap_may_close in relaxed HSE06."]}]}], "note_on_the_runs": "A run of rough relaxations has up to four, with the time of all and the steps of the longest.", "run_times": ["rough r²SCAN relaxations of a search, in our DFT code, 8 runs (173 atoms): 109 to 392 s each on 8 vCPUs (AMD EPYC).", "rough r²SCAN bands, with their saddles and descents, in our DFT code, 89 runs (173 atoms): 104 to 2,687 s each on 8 vCPUs (AMD EPYC, AMD EPYC 9755, Intel Xeon).", "rough r²SCAN relaxations of a search, in our DFT code, 8 runs (173 atoms): 249 to 1,149 s each on 4 vCPUs (AMD EPYC, AMD EPYC 9755, Intel Xeon).", "a rough r²SCAN saddle and its descents, in our DFT code, 2 runs (173 atoms): 396 to 586 s each on 4 vCPUs (AMD EPYC 9755).", "r²SCAN saddle search and single point, in our DFT code, 5 runs (173 atoms): 229 to 772 s each on 8 vCPUs (AMD EPYC, AMD EPYC 9755, Intel Xeon).", "single points in HSE06, DD-PBE0, HISS, with the search for lower states, in our DFT code, 6 runs (173 atoms): 39 to 52 s each on one H100.", "HSE06 saddle search and single point, in our DFT code, 3 runs (173 atoms): 37 to 71 s each on one H100.", "r²SCAN relaxation and single point, in our DFT code, 4 runs (173 atoms): 197 to 325 s each on 8 vCPUs (AMD EPYC, AMD EPYC 9755, Intel Xeon).", "HSE06 relaxation and single point, in our DFT code, 3 runs (173 atoms): 23 to 33 s each on one H100.", "the whole cell's rough r²SCAN force constants, by finite differences, in our DFT code, 7 runs (173 atoms): 187 to 214 s each on one H100.", "single points in HSE06, DD-PBE0, HISS, with the search for lower states, in our DFT code, 2 runs (173 atoms): 37 to 124 s each on one H200.", "HSE06 saddle search and single point, in our DFT code (173 atoms): 49 s on one H200.", "HSE06 relaxation and single point, in our DFT code (173 atoms): 24 s on one H200.", "the whole cell's rough r²SCAN force constants, by finite differences, in our DFT code, 2 runs (173 atoms): 179 to 190 s each on one H200.", "single points in r²SCAN, HSE06, DD-PBE0, HISS, with the search for lower states, in our DFT code, 6 runs (173 atoms): 41 to 69 s each on one H100."]}